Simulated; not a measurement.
{"series": "Local modes of C_Si–O_C in 3C-SiC, by charge", "what_changes": "the charge", "about": "These values are gathered from the members' own records, and the series may have further members that aren't given here. A pair of members is compared in the methods that have both. The methods disagree on it if two put it in opposite orders, each by more than any stated margin, and it's otherwise too close to tell if one is within that margin. Signs are counted likewise. A percentage is null where the mean size is within the margin. Agreement between methods doesn't show that they're right.", "quantities": [{"quantity": "the harmonic wavenumber of the highest local vibrational mode of the defect's light atoms and their neighbours, in cm⁻¹", "methods_and_checks": ["Plane-wave PAW DFT in VASP, by finite displacements, in cells of 64 to 224 sites. Each method relaxes the defect itself, on one fixed lattice. A mode counts as local only outside the host's phonon bands, so a defect with none may still vibrate faster than one whose mode lies in a gap between them. Another method's value is for the mode that is highest in r²SCAN, though it may not be that method's own highest. It's r²SCAN's value times their ratio, which may be from a smaller cell or fewer k-points. A small v is a vacancy. For modes of heavier atoms, r²SCAN passed a check against 45 measured lines in semiconductors, with none in an oxide. It found no mode for one. Its harmonic values of the rest were 2.0% off on average and 9% at worst, and its changes between defects in one host were 8% off, with the right sign in 269 of the 270 that were over 3%. HSE06 was about 2% off, and PBEsol and RPBE 3 to 4% too low."], "members": [{"member": "+1", "note": "In r²SCAN it lies in the gap between the host's phonon bands, from 644 to 743 cm⁻¹. It's mostly a motion of the atoms about the light ones.", "r²SCAN": 717.0, "HSE06": 727.0, "PBEsol": 713.0, "RPBE": 715.0}, {"member": "+2", "note": "In r²SCAN it lies 5% above the host's phonon bands, but so near them that the longest longitudinal optical waves, which the cell lacks, may reach it. The light atom with the largest share is C (52%), which is nearest to C at 1.53 Å and C at 1.53 Å.", "r²SCAN": 1013.0, "HSE06": 1043.0, "PBEsol": 1031.0, "RPBE": 1019.0}], "agreement": {"margin": 10.0, "all methods": {"on_each_member's_sign": {"agree": 2, "disagree": 0}, "on_each_pair's_order": {"agree": 1, "disagree": 0}}, "HSE06 against r²SCAN": {"on_each_member's_sign": {"agree": 2, "disagree": 0}, "on_each_pair's_order": {"agree": 1, "disagree": 0}, "mean_difference": 20.0, "mean_absolute_difference_as_percent_of_the_mean_size": 2.3, "mean_absolute_difference_in_changes_between_members_as_percent_of_their_mean_size": 6.8}, "PBEsol against r²SCAN": {"on_each_member's_sign": {"agree": 2, "disagree": 0}, "on_each_pair's_order": {"agree": 1, "disagree": 0}, "mean_difference": 7.0, "mean_absolute_difference_as_percent_of_the_mean_size": 1.3, "mean_absolute_difference_in_changes_between_members_as_percent_of_their_mean_size": 7.4}, "RPBE against r²SCAN": {"on_each_member's_sign": {"agree": 2, "disagree": 0}, "on_each_pair's_order": {"agree": 1, "disagree": 0}, "mean_difference": 2.0, "mean_absolute_difference_as_percent_of_the_mean_size": 0.5, "mean_absolute_difference_in_changes_between_members_as_percent_of_their_mean_size": 2.7}}}]}